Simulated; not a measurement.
{"formula": "Fr3Br2Cl", "space_group": "P-3m1", "property": "relaxed structure and formation energy", "method": {"name": "r²SCAN+rVV10", "program": "dft", "known_error": "On compounds with a large volume per atom in our tests, it missed measured formation enthalpies by 0.06 eV per atom and volumes by 1.7% on average."}, "notes": ["The values with spin–orbit coupling rest on a further run, with no atom moved. All the others leave it out.", "The hull is built from a list of measured and predicted phases of these elements, in the same method. Most of those were relaxed by a learned potential and then loosely by DFT, which in a few left the potential's cell as it was.", "A label such as Fr1 counts that element's sites, in the structure's order.", "The formation energy is relative to bcc Fr (a calculated form, as the solid has never been made), solid Br₂ and Cl₂ molecules.", "Our list of phases has no other structure of this formula, so none was compared.", "Nearly all the compounds of Fr from which the hull is built are copies of like elements' compounds, so a missing competing phase is likelier than usual.", "Francium has no stable isotope, so this crystal is radioactive.", "The gap of a halide in r²SCAN+rVV10 is typically 25 to 35% too narrow, by our tests.", "With spin–orbit coupling a gap in r²SCAN+rVV10 is usually too narrow, so it needn't be nearer the real one than the gap without."], "structure": {"cell": {"a": 5.136, "c": 12.593}, "sites": [["Fr", "1a", 0, 0, 0], ["Fr", "2d", "1/3", "2/3", 0.3449], ["Br", "2d", "1/3", "2/3", 0.8274], ["Cl", "1b", 0, 0, 0.5]], "relaxed_in": "r²SCAN+rVV10", "before_relaxation": {"source": "a guess, made by putting other elements into another crystal's structure, with its cell estimated from like compounds, by learned potentials and a fit to DFT's volumes", "space_group": "P-3m1", "cell": {"a": 5.216, "c": 12.876}, "sites": [["Fr", "1a", 0, 0, 0], ["Fr", "2d", "1/3", "2/3", 0.3457], ["Br", "2d", "1/3", "2/3", 0.8259], ["Cl", "1b", 0, 0, 0.5]]}}, "values": {"formation_energy_eV_per_atom": -2.03, "energy_above_hull_meV_per_atom": 54, "band_gap_eV": 4.42, "gap_is_direct": false, "least_direct_gap_eV": 4.49, "density_g_per_cm3": 4.99, "volume_Å3_per_atom": 47.95, "magnetic_order": "none", "formation_energy_with_spin_orbit_eV_per_atom": -2.031, "band_gap_with_spin_orbit_eV": 4.19, "least_direct_gap_with_spin_orbit_eV": 4.3, "dimensions_of_bonding": 3, "is_polar": false, "nearest_neighbours_Å": {"Fr–Cl": 3.55, "Fr–Br": 3.67}, "neighbours": {"Fr1": "6 Br at 3.68 Å [FrBr₆ octahedron]", "Fr2": "3 Cl at 3.55 Å and 3 Br at 3.67 Å [FrCl₃Br₃ octahedron]", "Br": "6 Fr (3 at 3.67 and 3 at 3.68 Å)", "Cl": "6 Fr at 3.55 Å"}, "lowest_mixture_of_other_formulas": [{"formula": "FrBr", "space_group": "Pm-3m", "share_of_atoms": 0.667, "formation_energy_eV_per_atom": -1.992, "structure_is_by_analogy": true}, {"formula": "FrCl", "space_group": "Pm-3m", "share_of_atoms": 0.333, "formation_energy_eV_per_atom": -2.266, "structure_is_by_analogy": true}], "energy_above_that_mixture_meV_per_atom": 54}, "notes_on_the_results": {"notes": ["DFT reaches this structure both by itself and after a learned potential has taken the relaxation's first steps. No distortion of lower symmetry was looked for, except any that an order of spins or orbitals brings, so the crystal may be unstable against one.", "The relaxed crystal is itself among the listed phases, one built by analogy with a form of Cs₃Br₂Cl.", "No moments survive from a start with parallel spins.", "The band gap is indirect, from M to Γ. The least direct gap lies at Γ."]}, "run_times": {"relaxation_and_ground_state": ["The learned potential PET-MAD, first guess at the structure, which DFT may not use (6 atoms): 12 s on 4 vCPUs (AMD EPYC).", "r²SCAN+rVV10 single point, 3 runs (6 atoms): from 9 s (36 k-points) to 22 s (36 k-points, spin-polarised) on 4 vCPUs (AMD EPYC), summing to 52 s.", "r²SCAN+rVV10 relaxation, 3 runs (6 atoms): from 22 s (50 k-points, 2 steps) to 93 s (50 k-points, 8 steps) on 4 vCPUs, summing to 2.4 min.", "r²SCAN+rVV10 relaxation (6 atoms, 144 k-points, 2 steps): 21 s on 16 vCPUs (AMD EPYC).", "r²SCAN+rVV10 single point with band energies, 2 runs (6 atoms, 50 k-points): 14 s (bands at 51 k-points) and 14 s (bands at 16 k-points) on 4 vCPUs (AMD EPYC).", "r²SCAN+rVV10+SOC single point with band energies, 2 runs (6 atoms, 36 k-points): 11 s (bands at 9 k-points) and 49 s (with a search for the band edges over many further k-points) on 16 vCPUs (AMD EPYC).", "Together these used 37 vCPU-minutes."]}}